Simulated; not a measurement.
{"formula": "MgZr2F10", "space_group": "C2/c", "property": "pair of antisites", "of": {"defect": "Mg and Zr on each other's sites", "charge": 0}, "method": {"name": "r²SCAN supercell, relaxed in a fixed cell", "program": "dft", "known_error": "It wasn't checked against measurement; in our tests larger cells changed it by up to 0.52 eV, and may change it by more where the two atoms aren't neighbours or leave their sites."}, "notes": ["Two nearby atoms of unlike elements, from among Mg and Zr, were exchanged in a supercell of 78 atoms that repeats every 11.2 Å, and all atoms were relaxed in the fixed cell.", "Only the neutral defect was calculated, though in a crystal with a gap a charged one may cost less.", "The remaining notes are on the crystal's structure and ground state.", "The gap of a halide in r²SCAN is typically 25 to 35% too narrow, by our tests."], "structure": {"cell": {"a": 5.231, "b": 15.962, "c": 8.64, "beta": 107.22}, "sites": [["Mg", "4e", 0, 0.0581, 0.25], ["Zr", "8f", 0.1744, 0.353, 0.0574], ["F", "4e", 0, 0.3384, 0.25], ["F", "4e", 0, 0.8162, 0.25], ["F", "8f", 0.0898, 0.2237, 0.0562], ["F", "8f", 0.1707, 0.0727, 0.0814], ["F", "8f", 0.1826, 0.3712, 0.6022], ["F", "8f", 0.2394, 0.4637, 0.1743]], "relaxed_in": "r²SCAN", "starting_structure": "a guess, made by putting other elements into another crystal's structure, and relaxing or resizing it with learned potentials"}, "values": {"energy_to_exchange_two_nearby_atoms_eV": 1.21}, "ground_state": {"method": "r²SCAN", "program": "dft", "energy_above_hull_meV_per_atom": 43, "magnetic_order": "none"}, "notes_on_the_results": {"notes": ["The cheapest pair is Mg–Zr (3.83 Å), whose exchange takes 1.21 eV.", "The mean distance to the atoms that were nearest to each site goes from 2.01 to 2.09 Å with Zr on Mg's site (6 F, which end at 1.96 to 2.20 Å) and from 2.07 to 2.21 Å with Mg on Zr's site (7 F, which end at 1.89 to 3.41 Å). Those atoms are each site's nearest before the swap, and needn't be so afterwards. The distances that shorten by 0.4 Å or more, to under 3.6 Å, are 1 F–Zr from 3.24 to 2.11 Å, 1 F–Zr from 4.66 to 2.21 Å, 1 Zr–Zr from 4.00 to 3.58 Å, 1 F–Zr from 4.01 to 3.46 Å, 1 F–Mg from 4.89 to 3.56 Å, 1 F–F from 3.22 to 2.29 Å and 14 more, which may include new bonds. In all, 3 F move by 1.3 to 2.5 Å.", "The crystal's gap in r²SCAN is 6.68 eV, and the swap leaves 8.0 electrons in it, about 1.0 eV above the valence band. Its empty levels lie down to about 0.2 eV under the conduction band, and further filled levels lie up to about 0.2 eV above the valence band.", "A learned potential (PET-OMat) gave DFT its first guesses. It also pushed the atoms around this pair to look for other minima, and the lowest that it reached in that way led DFT to the same energy as another starting structure. Also relaxed: Mg–Zr (4.00 Å), 0.36 eV higher."]}, "run_times": {"this_property": ["The learned potential PET-OMat, relaxations of a supercell with an antisite pair (78 atoms, 2 defect positions): 1.8 min on 16 vCPUs (AMD EPYC).", "r²SCAN relaxation in a fixed cell, 4 runs (78 atoms, 8 k-points): from 23 s (5 steps) to 79 s (7 steps) on 16 vCPUs, summing to 3.5 min.", "r²SCAN single point, 7 runs (78 atoms): from 20 s to 56 s (both of those: 8 k-points, spin-polarised) on 16 vCPUs, summing to 4.5 min.", "r²SCAN single point, 2 runs (26 atoms): 27 s (48 k-points) and 30 s (24 k-points) on 4 vCPUs (Intel Xeon).", "Together these used 2.7 vCPU-hours.", "Its runs, timed or not, include those on the perfect crystal."]}}